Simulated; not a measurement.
{"material": "F-43m GaSb(110) on P2₁/m PbTi₃O₇(100)", "family": "junctions of semiconductors and insulators", "design": {"substrate": "PbTi3O7", "film": "GaSb", "fit": 1}, "method": "One abrupt interface between two stoichiometric slabs in vacuum, at 0 K, with the film strained to the substrate. Indices are on the axes of each space group's standard setting. Each crystal was relaxed beforehand in r²SCAN+rVV10 in VASP. The learned potential PET-MAD ranked its faces and endings, and with D3 chose the arrangement, and but for magnetic metals and some other magnets set the film's thinning and inner displacements and each slab's far face, which DFT holds as they are. r²SCAN+rVV10 in our DFT code (PAW, 480 eV, dipole correction) relaxed up to 6 Å on each side of the interface, and the same atoms of each slab alone, for up to three pairs of endings. The values are those of the pair with the highest work of separation less the cost of its two cuts, which is the potential's less what the bare slabs gain in DFT. Band edges are those of the unstrained bulk crystals in HSE06, plus any spin–orbit shift from r²SCAN in VASP, lined up by the atoms' potentials in each slab's middle, and followed to the interface along any field there.", "check_against_measurements": {"summary": "The valence offsets were compared with published measurements on 103 pairs, whatever face was measured, and the conduction offsets on 40, many of them derived from measured gaps. They were 0.91 and 0.93 eV off (root mean square). Half of the valence offsets were within 0.38 eV, but 19 missed by over 1 eV, and the worst by 3.9 eV. Sorted afterwards, those with a face that is said to be made neutral by a partly filled plane, or with a warning of a field, did no better than predicting no change, and those with a gap of over 6 eV were about 1.2 eV off. The work and the dipole are unchecked. About a fifth of the library was added after this comparison: most of its magnets, ordered alloys and semimetals, every crystal of over 24 atoms, and those with Pr, Nd or a noble gas.", "properties": {"valence offset": {"bar": "missed, with a mean error in a change of 0.92 eV, against a bar of 0.35 and 1.76 for predicting no change", "least_change_taken_as_resolved": "0.95 eV"}, "conduction offset": {"bar": "missed, with a mean error in a change of 0.70 eV, against a bar of 0.35 and 1.42 for predicting no change", "least_change_taken_as_resolved": "0.95 eV"}}}, "known_limit": "Our DFT code often warns that a k-mesh, which is shifted off Γ, lacks the crystal's symmetry. For 107 bulk crystals with that warning, the HSE06 gaps were within 0.1 eV of VASP's. Its effect on the slabs is untested.", "warnings": ["Nothing tests how far the two crystals would react in time, or whether this interface could be grown. Other faces, endings or oxygen contents can give very different values."], "caution": "Some of these results are doubtful; see the notes after them.", "substrate": {"formula": "PbTi3O7", "space_group": "P2_1/m", "lattice_lengths_A": [6.585, 3.808, 10.722], "face": "(100)", "cells_in_the_ending": 1, "outer_planes_before_relaxing": "PbO, O at 1.0 Å, TiO₂ at 1.6 Å, Ti at 2.0 Å (the cut goes through a plane of Pb₂O, and leaves it partly filled, with PbO)", "on_the_relaxed_bare_face": "each element's outermost atom lies at a depth of 0.0 Å for Pb, 0.6 Å for O and 2.0 Å for Ti", "hse06_gap_eV": 3.29, "r2scan_rvv10_gap_without_spin_orbit_coupling_eV": 2.32, "spin_orbit_coupling_included": true, "bare_ionisation_energy_eV": 5.92, "bare_electron_affinity_eV": 2.64}, "film": {"formula": "GaSb", "space_group": "F-43m", "lattice_lengths_A": [6.11, 6.11, 6.11], "face": "(110)", "cells_in_the_ending": 1, "outer_planes_before_relaxing": "GaSb, GaSb at 2.2 Å", "on_the_relaxed_bare_face": "each element's outermost atom lies at a depth of 0.0 Å for Sb and 0.8 Å for Ga", "note": "The lattice lengths are the unstrained crystal's, and the bare levels the strained film's.", "hse06_gap_eV": 0.61, "r2scan_rvv10_gap_without_spin_orbit_coupling_eV": 0.49, "spin_orbit_coupling_included": true, "bare_ionisation_energy_eV": 4.61, "bare_electron_affinity_eV": 4.0}, "fit": "3 cells of GaSb(110) on 2 of PbTi₃O₇(100), with [1-1-2] along [010], in 81.7 Å² and 198 atoms; the film is strained by +1.8% and +1.3% in the plane and −0.8% along its normal", "values": {"valence_offset_eV": 2.25, "conduction_offset_eV": -0.42, "work_of_separation_J_per_m2": 0.43, "shortest_distance_across_A": 1.88, "interface_dipole_eV": 0.94, "alignment": "straddling (type I), with the lower conduction edge in GaSb and the higher valence edge in GaSb"}, "standard_errors": {}, "definitions": {"valence_offset_eV": "The film's valence edge less the substrate's.", "conduction_offset_eV": "The film's conduction edge less the substrate's.", "work_of_separation_J_per_m2": "The energy to part the interface into two relaxed slabs, with the film still strained.", "shortest_distance_across_A": "The shortest distance between an atom of the substrate and one of the film.", "interface_dipole_eV": "How far joining raises the film's levels against the substrate's, from where a common vacuum level puts them."}, "search": ["the learned potential PET-MAD, with D3's dispersion, relaxed 32 placings, and has a work of separation of 0.43 J/m² for this one", "PbTi₃O₇ ends, before relaxing and in one cell of its face, in PbO, O at 1.0 Å, TiO₂ at 1.6 Å, Ti at 2.0 Å (the cut goes through a plane of Pb₂O, and leaves it partly filled, with PbO)", "GaSb ends, before relaxing and in one cell of its face, in GaSb, GaSb at 2.2 Å"], "other_endings": [], "bonding": "shortest distance across 1.88 Å (Ga–O, the film's atom first); contacts within 1.17 times their covalent radii and 0.7 Å of both atoms' shortest: Ga–O 1.2 per nm² at 1.88 Å, Sb–O 1.2 per nm² at 2.02 Å, Ga–Ti 1.2 per nm² at 2.79 Å, Sb–Pb 1.2 per nm² at 3.01 Å, Ga–Pb 1.2 per nm² at 3.08 Å, Sb–Ti 1.2 per nm² at 3.13 Å", "structure": {"cell_A": [[7.616, 0.0, 0.0], [0.0, 10.722, 0.0], [0.0, 0.0, 56.0]], "symbols": "Pb O O O Ti O Ti O O Ti O O Ti O O Ti O Ti O O O Pb Pb O O O Ti O Ti O O Ti O O Ti O O Ti O Ti O O O Pb Pb O O O Ti O Ti O O Ti O O Ti O O Ti O Ti O O O Pb Pb O O O Ti O Ti O O Ti O O Ti O O Ti O Ti O O O Pb Pb O O O Ti O Ti O O Ti O O Ti O O Ti O Ti O O O Pb Pb O O O Ti O Ti O O Ti O O Ti O O Ti O Ti O O O Pb Ga Sb Ga Sb Ga Sb Ga Sb Ga Sb Ga Sb Ga Sb Ga Sb Ga Sb Ga Sb Ga Sb Ga Sb Ga Sb Ga Sb Ga Sb Ga Sb Ga Sb Ga Sb Ga Sb Ga Sb Ga Sb Ga Sb Ga Sb Ga Sb Ga Sb Ga Sb Ga Sb Ga Sb Ga Sb Ga Sb Ga Sb Ga Sb Ga Sb", "substrate_atoms": 132, "positions_from_the_learned_potential_A": [[2.68, 4.62, 6.59], [1.06, 6.36, 6.93], [0.9, 3.63, 7.59], [2.85, 0.63, 8.15], [2.87, 9.65, 8.39], [0.97, 9.14, 8.02], [0.98, 7.16, 8.48], [2.88, 7.55, 8.84], [0.95, 5.49, 9.47], [0.92, 3.53, 9.41], [2.83, 3.2, 9.55], [0.94, 1.58, 9.91], [2.84, 1.29, 10.05], [2.86, 9.93, 10.23], [0.96, 7.81, 10.78], [2.87, 8.14, 11.09], [2.86, 6.2, 11.43], [0.96, 5.78, 11.41], [0.94, 3.97, 11.44], [2.85, 1.45, 11.91], [2.86, 8.66, 12.77], [0.95, 0.26, 13.01], [2.86, 3.49, 13.1], [0.95, 5.81, 13.35], [0.95, 2.31, 14.14], [2.86, 10.49, 14.68], [2.86, 8.67, 14.71], [0.95, 8.26, 14.73], [0.95, 6.25, 15.06], [2.86, 6.67, 15.38], [0.95, 4.53, 15.88], [0.95, 2.54, 15.98], [2.86, 2.22, 16.15], [0.95, 0.59, 16.49], [2.86, 0.27, 16.65], [2.86, 9.01, 16.75], [0.95, 6.86, 17.25], [2.86, 7.28, 17.57], [2.86, 5.27, 17.9], [0.95, 4.86, 17.92], [0.95, 3.04, 17.95], [2.86, 0.5, 18.49], [2.86, 7.72, 19.29], [0.95, 10.04, 19.53], [2.86, 2.55, 19.62], [0.95, 4.88, 19.86], [0.96, 1.34, 20.75], [2.84, 9.54, 21.21], [2.84, 7.72, 21.2], [0.95, 7.32, 21.22], [0.94, 5.38, 21.53], [2.85, 5.73, 21.89], [0.92, 3.6, 22.41], [0.96, 1.53, 22.58], [2.88, 1.27, 22.7], [0.97, 10.34, 23.17], [2.92, 10.03, 23.14], [2.81, 8.04, 23.24], [0.93, 5.99, 23.83], [2.84, 6.38, 24.16], [2.84, 4.39, 24.51], [0.93, 3.89, 24.24], [0.95, 2.19, 24.52], [3.1, 10.11, 24.97], [2.81, 6.95, 25.87], [1.08, 9.05, 25.57], [6.48, 4.62, 6.59], [4.87, 6.36, 6.93], [4.71, 3.63, 7.59], [6.66, 0.63, 8.15], [6.68, 9.65, 8.39], [4.77, 9.14, 8.02], [4.79, 7.16, 8.48], [6.69, 7.55, 8.84], [4.76, 5.49, 9.47], [4.73, 3.53, 9.41], [6.64, 3.2, 9.55], [4.74, 1.58, 9.91], [6.65, 1.29, 10.05], [6.67, 9.93, 10.23], [4.77, 7.81, 10.78], [6.67, 8.14, 11.09], [6.67, 6.2, 11.43], [4.77, 5.78, 11.41], [4.75, 3.97, 11.44], [6.65, 1.45, 11.91], [6.66, 8.66, 12.77], [4.76, 0.26, 13.01], [6.66, 3.49, 13.1], [4.76, 5.81, 13.35], [4.76, 2.31, 14.14], [6.66, 10.49, 14.68], [6.66, 8.67, 14.71], [4.76, 8.26, 14.73], [4.76, 6.25, 15.06], [6.66, 6.67, 15.38], [4.76, 4.53, 15.88], [4.76, 2.54, 15.98], [6.66, 2.22, 16.15], [4.76, 0.59, 16.49], [6.66, 0.27, 16.65], [6.66, 9.01, 16.75], [4.76, 6.86, 17.25], [6.66, 7.28, 17.57], [6.66, 5.27, 17.9], [4.76, 4.86, 17.92], [4.76, 3.04, 17.95], [6.66, 0.5, 18.49], [6.66, 7.72, 19.29], [4.76, 10.04, 19.53], [6.66, 2.55, 19.62], [4.76, 4.88, 19.86], [4.76, 1.38, 20.67], [6.69, 9.54, 21.21], [6.67, 7.74, 21.2], [4.76, 7.33, 21.25], [4.76, 5.39, 21.53], [6.65, 5.73, 21.9], [4.77, 3.61, 22.45], [4.78, 1.56, 22.47], [6.67, 1.27, 22.69], [4.78, 10.38, 22.91], [6.64, 10.02, 23.2], [6.69, 8.05, 23.24], [4.75, 5.96, 23.86], [6.65, 6.4, 24.18], [6.63, 4.39, 24.61], [4.75, 3.91, 24.3], [4.79, 2.12, 24.52], [6.49, 10.14, 24.99], [6.69, 7.02, 25.86], [4.74, 0.45, 25.98], [1.36, 2.82, 48.65], [1.13, 0.3, 49.41], [2.25, 10.26, 47.11], [4.77, 0.43, 47.01], [6.09, 10.23, 44.88], [1.0, 0.4, 44.9], [2.27, 10.24, 42.74], [2.25, 7.56, 42.74], [6.07, 10.24, 40.6], [0.98, 0.42, 40.6], [2.27, 10.24, 38.46], [2.25, 7.56, 38.46], [6.07, 10.24, 36.31], [0.98, 0.42, 36.31], [2.27, 10.24, 34.17], [2.25, 7.56, 34.17], [6.1, 10.22, 32.09], [0.98, 0.41, 32.05], [2.23, 10.21, 29.91], [2.27, 7.55, 29.76], [6.32, 10.16, 28.31], [1.05, 0.46, 27.74], [3.9, 6.4, 48.65], [3.67, 3.87, 49.41], [4.78, 3.11, 47.11], [7.31, 4.0, 47.01], [1.01, 3.08, 44.88], [3.54, 3.98, 44.9], [4.81, 3.09, 42.74], [4.79, 0.42, 42.74], [1.0, 3.09, 40.6], [3.52, 3.99, 40.6], [4.81, 3.09, 38.46], [4.79, 0.42, 38.46], [1.0, 3.09, 36.31], [3.52, 3.99, 36.31], [4.81, 3.09, 34.17], [4.79, 0.42, 34.17], [1.02, 3.09, 32.04], [3.53, 4.0, 32.01], [4.77, 3.14, 29.84], [4.71, 0.46, 30.06], [1.34, 3.02, 28.15], [3.74, 3.85, 27.48], [6.44, 9.97, 48.65], [6.21, 7.45, 49.41], [7.32, 6.68, 47.11], [2.23, 7.58, 47.01], [3.55, 6.66, 44.88], [6.08, 7.55, 44.9], [7.34, 6.66, 42.74], [7.33, 3.99, 42.74], [3.54, 6.66, 40.6], [6.06, 7.56, 40.6], [7.34, 6.66, 38.46], [7.33, 3.99, 38.46], [3.54, 6.66, 36.31], [6.06, 7.56, 36.31], [7.34, 6.66, 34.17], [7.33, 3.99, 34.17], [3.52, 6.67, 31.99], [6.06, 7.55, 31.97], [7.37, 6.66, 29.81], [7.31, 4.02, 29.89], [3.43, 6.48, 27.59], [5.95, 7.54, 27.68]], "relaxed_positions_A": [[2.68, 4.62, 6.59], [1.06, 6.36, 6.93], [0.9, 3.63, 7.59], [2.85, 0.63, 8.15], [2.87, 9.65, 8.39], [0.97, 9.14, 8.02], [0.98, 7.16, 8.48], [2.88, 7.55, 8.84], [0.95, 5.49, 9.47], [0.92, 3.53, 9.41], [2.83, 3.2, 9.55], [0.94, 1.58, 9.91], [2.84, 1.29, 10.05], [2.86, 9.93, 10.23], [0.96, 7.81, 10.78], [2.87, 8.14, 11.09], [2.86, 6.2, 11.43], [0.96, 5.78, 11.41], [0.94, 3.97, 11.44], [2.85, 1.45, 11.91], [2.86, 8.66, 12.77], [0.95, 0.26, 13.01], [2.86, 3.49, 13.1], [0.95, 5.81, 13.35], [0.95, 2.31, 14.14], [2.86, 10.49, 14.68], [2.86, 8.67, 14.71], [0.95, 8.26, 14.73], [0.95, 6.25, 15.06], [2.86, 6.67, 15.38], [0.95, 4.53, 15.88], [0.95, 2.54, 15.98], [2.86, 2.22, 16.15], [0.95, 0.59, 16.49], [2.86, 0.27, 16.65], [2.86, 9.01, 16.75], [0.95, 6.86, 17.25], [2.86, 7.28, 17.57], [2.86, 5.27, 17.9], [0.95, 4.86, 17.92], [0.95, 3.04, 17.95], [2.86, 0.5, 18.49], [2.86, 7.72, 19.29], [0.95, 10.04, 19.53], [2.86, 2.55, 19.62], [0.95, 4.88, 19.86], [0.95, 1.35, 20.7], [2.84, 9.53, 21.18], [2.83, 7.7, 21.22], [0.94, 7.3, 21.22], [0.93, 5.31, 21.57], [2.84, 5.72, 21.9], [0.92, 3.59, 22.4], [0.95, 1.59, 22.55], [2.86, 1.26, 22.63], [0.96, 10.35, 23.17], [2.9, 10.04, 23.11], [2.8, 8.04, 23.2], [0.91, 5.95, 23.81], [2.82, 6.37, 24.14], [2.83, 4.39, 24.49], [0.89, 3.87, 24.41], [0.94, 2.14, 24.46], [3.12, 10.08, 24.93], [2.84, 6.96, 25.82], [1.11, 9.19, 25.66], [6.48, 4.62, 6.59], [4.87, 6.36, 6.93], [4.71, 3.63, 7.59], [6.66, 0.63, 8.15], [6.68, 9.65, 8.39], [4.77, 9.14, 8.02], [4.79, 7.16, 8.48], [6.69, 7.55, 8.84], [4.76, 5.49, 9.47], [4.73, 3.53, 9.41], [6.64, 3.2, 9.55], [4.74, 1.58, 9.91], [6.65, 1.29, 10.05], [6.67, 9.93, 10.23], [4.77, 7.81, 10.78], [6.67, 8.14, 11.09], [6.67, 6.2, 11.43], [4.77, 5.78, 11.41], [4.75, 3.97, 11.44], [6.65, 1.45, 11.91], [6.66, 8.66, 12.77], [4.76, 0.26, 13.01], [6.66, 3.49, 13.1], [4.76, 5.81, 13.35], [4.76, 2.31, 14.14], [6.66, 10.49, 14.68], [6.66, 8.67, 14.71], [4.76, 8.26, 14.73], [4.76, 6.25, 15.06], [6.66, 6.67, 15.38], [4.76, 4.53, 15.88], [4.76, 2.54, 15.98], [6.66, 2.22, 16.15], [4.76, 0.59, 16.49], [6.66, 0.27, 16.65], [6.66, 9.01, 16.75], [4.76, 6.86, 17.25], [6.66, 7.28, 17.57], [6.66, 5.27, 17.9], [4.76, 4.86, 17.92], [4.76, 3.04, 17.95], [6.66, 0.5, 18.49], [6.66, 7.72, 19.29], [4.76, 10.04, 19.53], [6.66, 2.55, 19.62], [4.76, 4.88, 19.86], [4.76, 1.4, 20.63], [6.7, 9.53, 21.2], [6.67, 7.73, 21.23], [4.75, 7.31, 21.24], [4.75, 5.36, 21.56], [6.65, 5.72, 21.92], [4.75, 3.61, 22.44], [4.78, 1.58, 22.46], [6.67, 1.26, 22.64], [4.77, 10.39, 22.89], [6.64, 10.03, 23.21], [6.67, 8.04, 23.23], [4.74, 5.94, 23.82], [6.64, 6.39, 24.17], [6.6, 4.39, 24.59], [4.72, 3.91, 24.35], [4.75, 2.11, 24.46], [6.47, 10.15, 24.99], [6.68, 7.02, 25.84], [4.71, 0.48, 25.97], [1.52, 2.91, 48.45], [1.29, 0.39, 49.21], [2.41, 10.34, 46.91], [4.93, 0.52, 46.8], [6.25, 10.32, 44.68], [1.16, 0.49, 44.7], [2.43, 10.32, 42.54], [2.41, 7.65, 42.54], [6.24, 10.32, 40.4], [1.14, 0.5, 40.4], [2.43, 10.32, 38.25], [2.41, 7.65, 38.25], [6.24, 10.32, 36.11], [1.14, 0.5, 36.11], [2.43, 10.32, 33.97], [2.41, 7.65, 33.97], [6.26, 10.3, 31.89], [1.14, 0.51, 31.86], [2.34, 10.34, 29.68], [2.35, 7.65, 29.61], [6.58, 10.25, 28.22], [1.16, 0.77, 27.61], [4.06, 6.48, 48.45], [3.83, 3.96, 49.21], [4.95, 3.19, 46.91], [7.47, 4.09, 46.8], [1.17, 3.17, 44.68], [3.7, 4.07, 44.7], [4.97, 3.18, 42.54], [4.95, 0.5, 42.54], [1.16, 3.18, 40.4], [3.68, 4.08, 40.4], [4.97, 3.18, 38.25], [4.95, 0.5, 38.25], [1.16, 3.18, 36.11], [3.68, 4.08, 36.11], [4.97, 3.18, 33.97], [4.95, 0.5, 33.97], [1.18, 3.2, 31.82], [3.71, 4.07, 31.81], [5.06, 3.27, 29.64], [4.85, 0.57, 29.88], [1.14, 3.57, 27.18], [3.91, 3.89, 27.37], [6.6, 10.06, 48.45], [6.37, 7.53, 49.21], [7.48, 6.77, 46.91], [2.39, 7.66, 46.8], [3.71, 6.74, 44.68], [6.24, 7.64, 44.7], [7.5, 6.75, 42.54], [7.49, 4.08, 42.54], [3.7, 6.75, 40.4], [6.22, 7.65, 40.4], [7.5, 6.75, 38.25], [7.49, 4.08, 38.25], [3.7, 6.75, 36.11], [6.22, 7.65, 36.11], [7.5, 6.75, 33.97], [7.49, 4.08, 33.97], [3.65, 6.74, 31.78], [6.19, 7.64, 31.8], [7.49, 6.65, 29.69], [7.62, 4.02, 29.61], [3.52, 6.46, 27.5], [5.99, 7.63, 27.64]], "largest_force_eV_per_A": 0.069}, "notes_on_the_results": {"warnings": ["PbTi₃O₇'s bare levels, and so the dipole, are those of its partly filled plane, and may be far from a real surface's. So may the line-up, where the crystals hardly bond.", "The joined cell has rearranged, moving an atom of Pb in PbTi₃O₇ by 2.1 Å, and another search could end elsewhere.", "Alone, the slab of PbTi₃O₇ has rearranged, moving an atom of Pb by 1.8 Å, much as in the joined cell. Its bare levels are that slab's, and the work is measured against it."]}, "run_times": ["structure search with the learned potential PET-MAD and D3 (198 atoms): 527 s on 16 vCPUs (AMD EPYC).", "r²SCAN+rVV10 potentials and edges of a bulk crystal in our DFT code, 2 runs (2 to 22 atoms): 4 to 18 s each on 16 vCPUs (AMD EPYC).", "HSE06 band edges of a bulk crystal in our DFT code (22 atoms): 10 s on 60 vCPUs (AMD EPYC).", "HSE06 band edges of a bulk crystal in our DFT code (2 atoms): 8 s on 16 vCPUs (AMD EPYC).", "r²SCAN+rVV10 relaxation of a slab in our DFT code, 3 runs (66 to 198 atoms): 96 to 3,389 s each on 16 vCPUs (Intel Xeon).", "r²SCAN+rVV10 single point of a slab in our DFT code, 3 runs (66 to 198 atoms): 82 to 465 s each on 16 vCPUs (Intel Xeon)."]}